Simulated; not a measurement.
{"material": "P4₂/mnm MoO₂(100) on I-42d CuGaSe₂(103)", "family": "metals on semiconductors and insulators", "design": {"substrate": "CuGaSe2", "film": "MoO2 P4_2/mnm", "fit": 1}, "method": "One abrupt interface between two stoichiometric slabs in vacuum, at 0 K, with the film strained to the substrate. Indices are on the axes of each space group's standard setting. Each crystal was relaxed beforehand in r²SCAN+rVV10 in VASP. The learned potential PET-MAD ranked its faces and endings, and with D3 chose the arrangement, and but for magnetic metals and some other magnets set the film's thinning and inner displacements and each slab's far face, which DFT holds as they are. r²SCAN+rVV10 in our DFT code (PAW, 480 eV, dipole correction) relaxed up to 6 Å on each side of the interface, and the same atoms of each slab alone, for up to three pairs of endings. The values are those of the pair with the highest work of separation less the cost of its two cuts, which is the potential's less what the bare slabs gain in DFT. Band edges are those of the unstrained bulk crystals in HSE06, plus any spin–orbit shift from r²SCAN in VASP, lined up by the atoms' potentials in each slab's middle, and followed to the interface along any field there.", "check_against_measurements": {"summary": "The barriers were compared with published measurements on 249 pairs, whatever face was measured and with a pair's two barriers related by its measured gap, and were 0.45 eV off for electrons and 0.53 for holes (root mean square), with the largest misses on wide gaps. Their differences between two substrates under one metal beat predicting none, though for electrons only narrowly without the gaps of over 5 eV, but those between two metals on one substrate didn't: they were 0.44 eV off against 0.38, though 70% of those measured at 0.2 eV or more had the right sign. The works were compared with those of 62 pairs, mostly from liquid drops on ceramics or glass and then raised by 28% (the median by which the solid metals' calculated surface energies exceed their liquids' measured surface tensions), and were 0.76 J/m² too high on average, most of all on nitrides, SiC and diamond, and their differences were worse than predicting none (1.04 against 0.54 J/m²). The dipole is unchecked. Where two metals' barriers were calculated to differ by 0.65 eV or more, the measured difference was typically a third of that, so a ranking of metals is the calculation's, and may not hold in real contacts. The 25 electron barriers that were calculated at 0.6 eV or less, with 1.5 eV or more for holes, were 0.5 eV too low on average. About a fifth of the library was added after this comparison: most of its magnets, ordered alloys and semimetals, every crystal of over 24 atoms, and those with Pr, Nd or a noble gas. Eleven electron barriers with those metals, seven of them Cr's, were then 0.77 eV off, or 0.43 without Cr on BN, which was 2.2 eV too low. Three more were stopped unfinished.", "properties": {"electron barrier": {"bar": "missed, with an error in a change of substrate of 0.63 eV, against a bar of 0.40 and 1.31 for predicting no change", "least_change_taken_as_resolved": "0.65 eV"}, "hole barrier": {"bar": "missed, with an error in a change of substrate of 0.80 eV, against a bar of 0.40 and 1.71 for predicting no change", "least_change_taken_as_resolved": "0.8 eV"}}, "failed": {"a barrier's change between two metals on one substrate": "an error of 0.44 eV, against a bar of 0.40 and 0.38 for predicting no change", "work of separation": "an error in a change of 1.04 J/m², against a bar of 0.45 and 0.54 for predicting no change"}}, "known_limit": "Against measurements of liquid metals on crystals with a gap, this method's works of separation did worse than predicting no change. They are those of ideal, clean faces, and can be many times the measured ones, above all on diamond, SiC and nitrides. Our DFT code often warns that a k-mesh, which is shifted off Γ, lacks the crystal's symmetry. For 107 bulk crystals with that warning, the HSE06 gaps were within 0.1 eV of VASP's. Its effect on the slabs is untested.", "warnings": ["MoO₂ is taken to have no magnetic order, and so has no spin here, whether or not r²SCAN would give it a moment.", "Nothing tests how far the two crystals would react in time, or whether this interface could be grown. Other faces, endings or oxygen contents can give very different values."], "caution": "Some of these results are doubtful; see the notes after them.", "substrate": {"formula": "CuGaSe2", "space_group": "I-42d", "lattice_lengths_A": [5.594, 5.594, 11.04], "face": "(103)", "cells_in_the_ending": 1, "outer_planes_before_relaxing": "Se, Ga at 0.4 Å, Se at 0.8 Å, Ga at 1.1 Å", "on_the_relaxed_bare_face": "each element's outermost atom lies at a depth of 0.0 Å for Se, 1.1 Å for Ga and 2.0 Å for Cu", "hse06_gap_eV": 1.36, "r2scan_rvv10_gap_without_spin_orbit_coupling_eV": 0.59, "spin_orbit_coupling_included": true, "bare_ionisation_energy_eV": 6.03, "bare_electron_affinity_eV": 4.67}, "film": {"formula": "MoO2", "space_group": "P4_2/mnm", "lattice_lengths_A": [4.912, 4.912, 2.706], "face": "(100)", "cells_in_the_ending": 1, "outer_planes_before_relaxing": "O, Mo at 1.1 Å, O at 2.1 Å, O at 2.5 Å", "on_the_relaxed_bare_face": "each element's outermost atom lies at a depth of 0.0 Å for O and 1.2 Å for Mo", "note": "The lattice lengths are the unstrained crystal's, and the bare levels the strained film's.", "bare_work_function_eV": 6.19}, "fit": "4 cells of MoO₂(100) on 1 of CuGaSe₂(103), with [001] along [010], in 56.2 Å² and 124 atoms; the film is strained by +3.4% and +2.2% in the plane and −4.0% along its normal", "values": {"electron_barrier_eV": 0.92, "hole_barrier_eV": 0.44, "work_of_separation_J_per_m2": 0.93, "shortest_distance_across_A": 1.88, "interface_dipole_eV": 0.59}, "standard_errors": {"electron_barrier_eV": 0.2, "hole_barrier_eV": 0.2, "interface_dipole_eV": 0.2}, "definitions": {"electron_barrier_eV": "The substrate's conduction edge less the Fermi level.", "hole_barrier_eV": "The Fermi level less the substrate's valence edge.", "work_of_separation_J_per_m2": "The energy to part the interface into two relaxed slabs, with the film still strained.", "shortest_distance_across_A": "The shortest distance between an atom of the substrate and one of the film.", "interface_dipole_eV": "How far joining raises the film's levels against the substrate's, from where a common vacuum level puts them.", "standard_errors": "Rough allowances for tied endings, a field in a slab, charge in r²SCAN's bands or a semimetal's gap on the k-mesh. They aren't statistical, and leave out the method's own error."}, "search": ["the learned potential PET-MAD, with D3's dispersion, relaxed 32 placings of 2 pairs of endings, and has a work of separation of 0.71 J/m² for this one", "CuGaSe₂ ends, before relaxing and in one cell of its face, in Se, Ga at 0.4 Å, Se at 0.8 Å, Ga at 1.1 Å", "MoO₂ ends, before relaxing and in one cell of its face, in O, Mo at 1.1 Å, O at 2.1 Å, O at 2.5 Å"], "other_endings": ["in the same DFT with CuGaSe₂ ending in Cu, Se at 0.4 Å, Cu at 0.8 Å, Se at 1.2 Å, which ranks 0.21 J/m² behind: electron barrier 0.84 eV, hole barrier 0.52 eV, dipole +0.99 eV and work of separation 0.72 J/m², with a bare ionisation energy of 5.72 eV for CuGaSe₂ and O–Cu nearest across (its joined cell's furthest atom, of O, moved 0.98 Å; less sure, for charge in r²SCAN's own bands)"], "bonding": "shortest distance across 1.88 Å (O–Ga, the film's atom first); contacts within 1.17 times their covalent radii and 0.7 Å of both atoms' shortest: O–Ga 3.6 per nm² at 1.88–1.98 Å, Mo–Se 1.8 per nm² at 2.53 Å", "structure": {"cell_A": [[5.594, 0.0, 0.0], [-2.797, 10.044, 0.0], [0.0, 0.0, 50.4]], "symbols": "Cu Se Cu Se Ga Se Ga Se Cu Se Cu Se Ga Se Ga Se Cu Se Cu Se Ga Se Ga Se Cu Se Cu Se Ga Se Ga Se Cu Se Cu Se Ga Se Ga Se Cu Se Cu Se Ga Se Ga Se Cu Se Cu Se Ga Se Ga Se Cu Se Cu Se Ga Se Ga Se O Mo O O Mo O O Mo O O Mo O O Mo O O Mo O O Mo O O Mo O O Mo O O Mo O O Mo O O Mo O O Mo O O Mo O O Mo O O Mo O O Mo O O Mo O O Mo O O Mo O", "substrate_atoms": 64, "positions_from_the_learned_potential_A": [[2.65, 0.66, 7.48], [-1.74, 9.32, 6.77], [-0.47, 7.65, 7.87], [-1.51, 5.57, 7.41], [-0.43, 3.94, 8.58], [4.25, 1.71, 8.68], [2.87, 9.73, 8.88], [1.41, 7.81, 9.31], [3.03, 5.92, 9.52], [1.43, 4.07, 10.08], [2.71, 2.08, 10.51], [1.38, 0.13, 10.89], [0.03, 8.26, 11.24], [-1.43, 6.34, 11.62], [-0.0, 4.43, 12.02], [4.2, 2.48, 12.4], [-0.0, 0.57, 12.79], [1.42, 8.69, 13.18], [2.8, 6.76, 13.56], [1.4, 4.86, 13.96], [2.8, 2.91, 14.33], [1.38, 0.98, 14.71], [-0.0, 9.1, 15.1], [-1.4, 7.16, 15.47], [-0.0, 5.25, 15.87], [4.22, 3.32, 16.25], [-0.0, 1.39, 16.63], [1.4, 9.53, 17.03], [2.8, 7.58, 17.4], [1.38, 5.66, 17.79], [2.8, 3.73, 18.17], [1.4, 1.79, 18.54], [-0.0, 9.92, 18.94], [-1.38, 7.99, 19.32], [-0.0, 6.07, 19.71], [4.2, 4.16, 20.11], [-0.0, 2.21, 20.48], [4.17, 0.29, 20.86], [2.8, 8.4, 21.25], [1.4, 6.46, 21.62], [2.8, 4.55, 22.02], [1.42, 2.62, 22.4], [2.8, 0.7, 22.78], [-1.4, 8.83, 23.18], [-0.0, 6.89, 23.55], [4.17, 4.96, 23.94], [-0.0, 3.03, 24.32], [4.2, 1.09, 24.69], [2.8, 9.22, 25.09], [1.41, 7.3, 25.46], [2.81, 5.38, 25.89], [1.41, 3.47, 26.25], [2.82, 1.52, 26.63], [-1.41, 9.65, 26.98], [0.01, 7.73, 27.41], [-1.39, 5.79, 27.8], [0.03, 3.89, 28.18], [4.28, 1.93, 28.52], [2.75, 9.98, 28.92], [1.33, 8.13, 29.33], [2.66, 6.18, 29.63], [1.32, 4.24, 30.13], [2.57, 2.18, 30.2], [1.53, 0.04, 30.7], [2.92, 6.18, 43.63], [-1.27, 6.33, 42.33], [2.92, 2.45, 41.46], [-1.27, 4.88, 41.18], [2.93, 3.88, 40.0], [4.33, 2.83, 39.0], [2.93, 5.35, 38.77], [-1.27, 6.37, 37.68], [2.9, 2.37, 36.64], [-1.27, 4.84, 36.31], [2.78, 3.81, 35.37], [4.38, 2.86, 34.43], [2.95, 5.16, 33.83], [-1.32, 6.43, 33.08], [2.96, 2.26, 32.04], [2.92, 1.16, 43.63], [4.33, 1.31, 42.33], [0.13, 7.47, 41.46], [1.53, 9.9, 41.18], [0.13, 8.9, 40.0], [1.53, 7.85, 39.0], [2.93, 0.33, 38.77], [4.33, 1.35, 37.68], [0.15, 7.4, 36.58], [1.5, 9.97, 36.39], [0.25, 8.89, 35.29], [1.55, 7.77, 34.12], [2.94, 0.27, 33.76], [4.41, 1.54, 33.16], [0.09, 6.72, 31.82], [0.13, 6.18, 43.63], [1.53, 6.33, 42.33], [0.13, 2.45, 41.46], [1.53, 4.88, 41.18], [0.13, 3.88, 40.0], [1.53, 2.83, 39.0], [0.13, 5.35, 38.77], [1.53, 6.37, 37.68], [0.17, 2.4, 36.65], [1.57, 4.95, 36.41], [0.29, 3.86, 35.38], [1.5, 2.72, 34.24], [0.16, 5.34, 33.92], [1.62, 6.34, 32.95], [-0.09, 2.32, 31.87], [0.13, 1.16, 43.63], [1.53, 1.31, 42.33], [2.92, 7.47, 41.46], [-1.27, 9.9, 41.18], [2.93, 8.9, 40.0], [-1.27, 7.85, 39.0], [0.13, 0.33, 38.77], [1.53, 1.35, 37.68], [2.93, 7.39, 36.61], [-1.27, 9.87, 36.28], [2.76, 8.86, 35.34], [-1.3, 7.89, 34.22], [0.06, 0.2, 33.95], [1.28, 1.32, 32.88], [3.03, 6.56, 31.53]], "relaxed_positions_A": [[2.65, 0.66, 7.48], [-1.74, 9.32, 6.77], [-0.47, 7.65, 7.87], [-1.51, 5.57, 7.41], [-0.43, 3.94, 8.58], [4.25, 1.71, 8.68], [2.87, 9.73, 8.88], [1.41, 7.81, 9.31], [3.03, 5.92, 9.52], [1.43, 4.07, 10.08], [2.71, 2.08, 10.51], [1.38, 0.13, 10.89], [0.03, 8.26, 11.24], [-1.43, 6.34, 11.62], [0.0, 4.43, 12.02], [4.2, 2.48, 12.4], [0.0, 0.57, 12.79], [1.42, 8.69, 13.18], [2.8, 6.76, 13.56], [1.4, 4.86, 13.96], [2.8, 2.91, 14.33], [1.38, 0.98, 14.71], [0.0, 9.1, 15.1], [-1.4, 7.16, 15.47], [0.0, 5.25, 15.87], [4.22, 3.32, 16.25], [0.0, 1.39, 16.63], [1.4, 9.53, 17.03], [2.8, 7.58, 17.4], [1.38, 5.66, 17.79], [2.8, 3.73, 18.17], [1.4, 1.79, 18.54], [0.0, 9.92, 18.94], [-1.38, 7.99, 19.32], [0.0, 6.07, 19.71], [4.2, 4.16, 20.11], [0.0, 2.21, 20.48], [4.17, 0.29, 20.86], [2.8, 8.4, 21.25], [1.4, 6.46, 21.62], [2.8, 4.55, 22.02], [1.42, 2.62, 22.4], [2.8, 0.7, 22.78], [-1.4, 8.83, 23.18], [0.0, 6.89, 23.55], [4.17, 4.96, 23.94], [0.0, 3.03, 24.32], [4.2, 1.09, 24.69], [2.8, 9.22, 25.09], [1.42, 7.29, 25.47], [2.82, 5.38, 25.89], [1.4, 3.47, 26.26], [2.81, 1.52, 26.62], [-1.41, 9.64, 26.97], [0.02, 7.73, 27.4], [-1.4, 5.79, 27.81], [0.01, 3.9, 28.19], [4.27, 1.93, 28.52], [2.72, 9.96, 28.86], [1.3, 8.14, 29.35], [2.66, 6.2, 29.65], [1.34, 4.24, 30.13], [2.53, 2.16, 30.16], [1.48, -0.01, 30.65], [2.91, 6.14, 43.58], [-1.28, 6.29, 42.28], [2.91, 2.4, 41.41], [-1.28, 4.84, 41.13], [2.91, 3.83, 39.95], [4.31, 2.78, 38.95], [2.92, 5.31, 38.72], [-1.28, 6.33, 37.63], [2.88, 2.37, 36.61], [-1.27, 4.81, 36.24], [2.76, 3.77, 35.29], [4.37, 2.77, 34.4], [2.9, 5.13, 33.72], [-1.28, 6.36, 33.03], [2.97, 2.19, 31.98], [2.91, 1.12, 43.58], [4.31, 1.27, 42.28], [0.11, 7.43, 41.41], [1.52, 9.86, 41.13], [0.12, 8.86, 39.95], [1.52, 7.81, 38.95], [2.92, 0.28, 38.72], [4.32, 1.3, 37.63], [0.14, 7.38, 36.54], [1.49, 9.93, 36.33], [0.25, 8.86, 35.22], [1.5, 7.71, 34.06], [2.95, 0.22, 33.71], [4.44, 1.49, 33.06], [0.01, 6.55, 31.65], [0.11, 6.14, 43.58], [1.52, 6.29, 42.28], [0.11, 2.4, 41.41], [1.52, 4.84, 41.13], [0.12, 3.83, 39.95], [1.52, 2.78, 38.95], [0.12, 5.31, 38.72], [1.52, 6.33, 37.63], [0.16, 2.37, 36.63], [1.55, 4.91, 36.34], [0.3, 3.78, 35.32], [1.52, 2.62, 34.22], [0.11, 5.16, 33.81], [1.48, 6.28, 32.9], [-0.02, 2.39, 31.88], [0.11, 1.12, 43.58], [1.52, 1.27, 42.28], [2.91, 7.43, 41.41], [-1.28, 9.86, 41.13], [2.91, 8.86, 39.95], [-1.28, 7.81, 38.95], [0.12, 0.28, 38.72], [1.52, 1.3, 37.63], [2.91, 7.35, 36.57], [-1.28, 9.83, 36.24], [2.73, 8.8, 35.27], [-1.3, 7.84, 34.17], [0.05, 0.15, 33.92], [1.29, 1.24, 32.84], [2.98, 6.56, 31.57]], "largest_force_eV_per_A": 0.065}, "notes_on_the_results": {"warnings": ["The Fermi level has reached r²SCAN's own valence band, whose carriers hold it back, so the barriers are less sure. The edges are read just behind the relaxed atoms."]}, "run_times": ["structure search with the learned potential PET-MAD and D3 (124 atoms): 321 s on 16 vCPUs (AMD EPYC).", "r²SCAN+rVV10 potentials and edges of a bulk crystal in our DFT code (8 atoms): 7 s on 16 vCPUs (AMD EPYC).", "HSE06 band edges of a bulk crystal in our DFT code (8 atoms): 14 s on 16 vCPUs (AMD EPYC).", "r²SCAN+rVV10 relaxation of a slab in our DFT code, 5 runs (60 to 124 atoms): 50 to 2,019 s each on 16 vCPUs (AMD EPYC, Intel Xeon).", "r²SCAN+rVV10 single point of a slab in our DFT code, 5 runs (60 to 124 atoms): 63 to 504 s each on 16 vCPUs (AMD EPYC, Intel Xeon)."]}